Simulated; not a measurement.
{"title": "Ordered monolayers of R–PO(OH)₂ (R = undec-10-enyl) on bare Cu(100)", "method": "Plane-wave PAW DFT in VASP 6.6.1, at 0 K with no vibrations. rev-vdW-DF2 relaxed the structures, and r²SCAN+rVV10, optB88-vdW and BEEF-vdW are single points on those. The three vdW-DFs use VASP's recommended PAW datasets at 500 eV, and r²SCAN+rVV10 harder ones at 600 eV. The single points have real-space projectors, a dipole correction and on a metal a finer mesh of k-points than the relaxations. Smearing is Gaussian, of 0.15 eV on a metal and otherwise 0.03, and energies are extrapolated to none. At each density, rigid molecules with extended chains were packed from random starts, the learned potential PET-MAD-S with D3 relaxed and varied the best of those, and DFT relaxed the lowest few. The free molecule is the lowest of up to four conformers, with its chain extended. A second search on the potential began from the lowest arrangements of the heads and their protons that it had found with ethyl tails.", "known_errors": "This kind of calculation missed our marks against measured monolayers, each of which was compared at its measured density, or else at the one with the lowest energy per molecule. For 33 layers the change of work function was off by 0.5 to 0.6 eV (69 to 87%, by the functional), mostly too negative, which is about as poor as guessing one value. Only 8 of those were measured from a clean face, and there rev-vdW-DF2 was off by 0.4 eV (56%). The tilts of 22 were off by 23° (109%), mostly too large. The thicknesses of 13 were off by 18%, and the densities of 18 by 19%, both mostly too small. The energies are unchecked. A second, harder search of 55 random layers found a packing over 0.1 eV lower for 3 of them, by up to 0.3 eV (16%). It moved their changes of work function, which depend strongly on the packing, by about 0.14 eV (12%) on average, and by up to 1.6 eV. Finer k-points moved 16 layers' energies by at most 0.02 eV (0.3% on average). The layer is a perfect crystal with at most three molecules in its cell, on a flat face. So small a cell can space the heads unevenly, which overstates a layer's crowding. A real layer has disordered chains, domains and pinholes, and may rebuild the face, as thiolates do on Cu, Ag and Au by binding adatoms. The search started from the stated form of the head, with acidic protons free to move, so another form may be lower. No barrier to forming the layer, or to its falling apart, was calculated. The energies leave out the entropy that a gas loses on binding, and any solvent, so they don't by themselves say which density forms. ", "face": {"name": "bare Cu(100)", "made": "The slab was cut from the bulk crystal, with 4 atomic layers. The lowest 2 are held at the bulk's places. It keeps the lattice constants of r²SCAN+rVV10, and was relaxed again in each layer's own cell."}, "molecule": {"formula": "C₁₁H₂₃O₃P", "smiles": "OP(=O)(O)CCCCCCCCCC=C", "R": "undec-10-enyl"}, "equation": "R–PO(OH)₂ → RPO₃H* + ½ H₂", "notation": "* marks what is on the face, and a negative energy is downhill from the clean face and the gas. A tilt is from the face's normal, and the thickness runs from the clean face's highest atom to each molecule's highest, both other than H, and is averaged over the cell's molecules. The change of work function is that of the vacuum level over the face, against that under the slab.", "layers": [{"molecules_per_nm²": 5.26, "area_per_molecule_Å²": 19.0, "molecules_in_the_cell": 2, "k_points": "8×6", "energy_of_the_equation_per_molecule_eV": {"rev-vdW-DF2": -2.47, "r²SCAN+rVV10": -2.8, "optB88-vdW": -2.97, "BEEF-vdW": -1.74}, "energy_per_area_in_rev-vdW-DF2_eV_per_nm²": -13.0, "change_of_work_function_eV": {"rev-vdW-DF2": -0.56, "r²SCAN+rVV10": -0.56, "optB88-vdW": -0.51, "BEEF-vdW": -0.39}, "work_function_of_the_clean_slab_eV": {"rev-vdW-DF2": 4.81, "r²SCAN+rVV10": 4.66, "optB88-vdW": 4.83, "BEEF-vdW": 4.73}, "tilt_of_each_tail_degrees": [24, 25], "thickness_Å": 15.9, "gauche_bonds_within_the_cell's_tails": 0, "each_molecule's_bonds_to_the_face_Å": ["O–Cu 1.94", "O–Cu 2.04, O–Cu 2.04, O–Cu 2.07, O–Cu 2.07"], "packings_relaxed_with_the_potential": 234, "DFT's_other_packings_above_it_eV_per_molecule": [0.15, 0.15], "doubts": ["Some of these results are doubtful; see the notes after them."], "notes_on_the_results": {"doubts": ["A proton has passed between the cell's heads, which hold 0 and 2 acidic H, so the equation gives only their average form."]}}, {"molecules_per_nm²": 4.51, "area_per_molecule_Å²": 22.2, "molecules_in_the_cell": 2, "k_points": "5×7", "energy_of_the_equation_per_molecule_eV": {"rev-vdW-DF2": -2.53, "r²SCAN+rVV10": -2.88, "optB88-vdW": -3.03, "BEEF-vdW": -1.93}, "energy_per_area_in_rev-vdW-DF2_eV_per_nm²": -11.4, "change_of_work_function_eV": {"rev-vdW-DF2": -0.59, "r²SCAN+rVV10": -0.59, "optB88-vdW": -0.57, "BEEF-vdW": -0.41}, "work_function_of_the_clean_slab_eV": {"rev-vdW-DF2": 4.81, "r²SCAN+rVV10": 4.65, "optB88-vdW": 4.85, "BEEF-vdW": 4.73}, "tilt_of_each_tail_degrees": [38, 37], "thickness_Å": 14.0, "gauche_bonds_within_the_cell's_tails": 0, "each_molecule's_bonds_to_the_face_Å": ["O–Cu 1.97, O–Cu 2.05", "O–Cu 2.07, O–Cu 2.07, O–Cu 2.12"], "packings_relaxed_with_the_potential": 240, "DFT's_other_packings_above_it_eV_per_molecule": [0.06, 0.07, 0.21]}, {"molecules_per_nm²": 3.94, "area_per_molecule_Å²": 25.4, "molecules_in_the_cell": 1, "k_points": "8×9", "energy_of_the_equation_per_molecule_eV": {"rev-vdW-DF2": -2.45, "r²SCAN+rVV10": -2.77, "optB88-vdW": -2.94, "BEEF-vdW": -1.9}, "energy_per_area_in_rev-vdW-DF2_eV_per_nm²": -9.7, "change_of_work_function_eV": {"rev-vdW-DF2": -1.1, "r²SCAN+rVV10": -1.12, "optB88-vdW": -1.07, "BEEF-vdW": -0.92}, "work_function_of_the_clean_slab_eV": {"rev-vdW-DF2": 4.82, "r²SCAN+rVV10": 4.66, "optB88-vdW": 4.84, "BEEF-vdW": 4.73}, "tilt_of_each_tail_degrees": [46], "thickness_Å": 13.1, "gauche_bonds_within_the_cell's_tails": 0, "each_molecule's_bonds_to_the_face_Å": ["O–Cu 2.02, O–Cu 2.16, O–Cu 2.18"], "packings_relaxed_with_the_potential": 240, "DFT's_other_packings_above_it_eV_per_molecule": [0.05, 0.08]}], "between_the_densities": {"molecules_per_nm²_with_the_lowest_energy_per_molecule": {"rev-vdW-DF2": 4.51, "r²SCAN+rVV10": 4.51, "optB88-vdW": 4.51, "BEEF-vdW": 4.51}, "one_density_is_within_0.05_eV_of_the_lowest_in_every_method": true, "energy_of_each_added_molecule_eV": {"from 3.94 to 4.51 per nm²": {"rev-vdW-DF2": -3.1, "r²SCAN+rVV10": -3.6, "optB88-vdW": -3.7, "BEEF-vdW": -2.1}, "from 4.51 to 5.26 per nm²": {"rev-vdW-DF2": -2.1, "r²SCAN+rVV10": -2.3, "optB88-vdW": -2.6, "BEEF-vdW": -0.6}}, "note": "An added molecule's energy is a small difference between two layers, which magnifies their errors several times."}, "structure_of_one_layer": {"molecules_per_nm²": 4.51, "cell_Å": [[-7.552, 2.518, 0.0], [-2.518, -5.035, 0.0], [0.0, 0.0, 42.0]], "atoms_Å": ["Cu -6.29 -1.26 1.00 held", "Cu -5.04 0.00 2.78 held", "Cu -3.80 1.25 4.65", "Cu -5.04 -2.51 6.35", "Cu -6.29 1.26 1.00 held", "Cu -7.55 -2.52 2.78 held", "Cu -6.29 -1.24 4.63", "Cu -5.05 0.00 6.51", "Cu -3.78 -1.26 1.00 held", "Cu -2.52 0.00 2.78 held", "Cu -3.78 -3.78 4.62", "Cu -2.56 -2.53 6.48", "Cu -3.78 1.26 1.00 held", "Cu -5.04 -2.52 2.78 held", "Cu -3.76 -1.25 4.66", "Cu -2.49 0.01 6.48", "Cu -1.26 -1.26 1.00 held", "Cu 0.00 0.00 2.78 held", "Cu -8.81 -1.25 4.62", "Cu -7.56 0.03 6.47", "Cu -3.78 -3.78 1.00 held", "Cu -2.52 -2.52 2.78 held", "Cu -1.27 -1.28 4.66", "Cu -0.00 -0.01 6.39", "Cu -8.81 -1.26 1.00 held", "Cu -7.55 0.00 2.78 held", "Cu -6.30 1.26 4.66", "Cu -7.54 -2.52 6.44", "O -7.53 -4.65 8.52", "P -6.28 -5.19 9.26", "O -4.99 -5.15 8.44", "O -6.56 -6.69 9.74", "C -6.07 -4.19 10.74", "C -4.87 -4.56 11.61", "C -4.61 -3.50 12.68", "C -3.46 -3.84 13.63", "C -3.20 -2.73 14.65", "C -2.09 -3.05 15.65", "C -1.89 -1.94 16.68", "C -0.77 -2.22 17.68", "C -0.71 -1.16 18.80", "C 0.32 -1.43 19.85", "C 1.09 -0.51 20.42", "H -6.03 -7.38 9.23", "H -7.01 -4.22 11.32", "H -5.95 -3.16 10.36", "H -5.03 -5.55 12.08", "H -3.97 -4.67 10.97", "H -4.41 -2.54 12.18", "H -5.54 -3.35 13.27", "H -3.68 -4.79 14.16", "H -2.54 -4.03 13.05", "H -2.97 -1.79 14.12", "H -4.14 -2.53 15.21", "H -1.14 -3.22 15.10", "H -2.31 -4.00 16.17", "H -1.70 -0.98 16.17", "H -2.84 -1.80 17.24", "H 0.20 -2.27 17.16", "H -0.93 -3.21 18.14", "H -1.71 -1.15 19.28", "H -0.56 -0.16 18.37", "H 0.42 -2.48 20.18", "H 1.01 0.55 20.14", "H 1.81 -0.76 21.21", "O -10.08 -0.84 8.38", "P -8.78 -1.34 9.07", "O -7.56 -1.30 8.12", "O -8.98 -2.82 9.59", "C -8.50 -0.30 10.51", "C -7.36 -0.73 11.43", "C -7.13 0.30 12.54", "C -6.06 -0.09 13.56", "C -5.78 1.02 14.57", "C -4.70 0.67 15.60", "C -4.47 1.80 16.61", "C -3.38 1.49 17.65", "C -3.28 2.58 18.72", "C -2.29 2.28 19.81", "C -1.49 3.18 20.39", "H -8.41 -3.55 9.14", "H -9.46 -0.27 11.07", "H -8.33 0.71 10.11", "H -7.58 -1.72 11.88", "H -6.43 -0.86 10.84", "H -6.85 1.27 12.07", "H -8.08 0.49 13.07", "H -6.37 -1.01 14.09", "H -5.12 -0.36 13.04", "H -5.47 1.94 14.03", "H -6.72 1.28 15.09", "H -3.75 0.43 15.09", "H -4.99 -0.25 16.14", "H -4.21 2.73 16.07", "H -5.42 2.01 17.15", "H -2.40 1.36 17.14", "H -3.60 0.53 18.13", "H -4.28 2.69 19.17", "H -3.04 3.56 18.26", "H -2.28 1.25 20.17", "H -1.49 4.23 20.07", "H -0.82 2.91 21.21"]}, "run_times": ["rev-vdW-DF2 relaxation of a molecule in VASP, with the learned potential PET-MAD-S choosing the steps, 3 runs (38 atoms): 414 to 546 s each on 32 vCPUs (AMD EPYC, Intel Xeon).", "single points of a molecule in VASP, in rev-vdW-DF2, optB88-vdW, BEEF-vdW (38 atoms): 464 s on 32 vCPUs (AMD EPYC).", "single points of a molecule in VASP, in r²SCAN+rVV10 (38 atoms): 563 s on 32 vCPUs (AMD EPYC).", "rev-vdW-DF2 relaxation of a molecule in VASP, with the learned potential PET-MAD-S choosing the steps (2 atoms): 160 s on 8 vCPUs (AMD EPYC).", "single points of a molecule in VASP, in rev-vdW-DF2, optB88-vdW, BEEF-vdW (2 atoms): 206 s on 8 vCPUs (AMD EPYC).", "single points of a molecule in VASP, in r²SCAN+rVV10 (2 atoms): 183 s on 8 vCPUs (AMD EPYC).", "search over packings with the learned potential PET-MAD-S and D3, 12 runs (48 to 102 atoms): 271 to 1,138 s each on 32 vCPUs (AMD EPYC, Intel Xeon).", "rev-vdW-DF2 relaxation in VASP, with the learned potential PET-MAD-S choosing the steps, 11 runs (53 to 102 atoms): 1,571 to 4,409 s each on 32 vCPUs (AMD EPYC, Intel Xeon).", "rev-vdW-DF2 relaxation in VASP, with the learned potential PET-MAD-S choosing the steps, 8 runs (16 to 28 atoms): 561 to 1,261 s each on 16 vCPUs (AMD EPYC, Intel Xeon).", "single points in VASP, in rev-vdW-DF2, optB88-vdW, BEEF-vdW, 4 runs (53 to 102 atoms): 1,556 to 3,080 s each on 32 vCPUs (AMD EPYC, Intel Xeon).", "single points in VASP, in r²SCAN+rVV10, 6 runs (16 to 102 atoms): 1,083 to 3,656 s each on 32 vCPUs (AMD EPYC, Intel Xeon).", "single points in VASP, in rev-vdW-DF2, with spin, 3 runs (53 to 102 atoms): 832 to 1,501 s each on 32 vCPUs (AMD EPYC).", "single points in VASP, in rev-vdW-DF2, optB88-vdW, BEEF-vdW, 4 runs (16 to 28 atoms): 1,413 to 3,176 s each on 16 vCPUs (AMD EPYC, Intel Xeon).", "search over packings with the learned potential PET-MAD-S and D3, 6 runs (28 to 53 atoms): 141 to 422 s each on 16 vCPUs (AMD EPYC, Intel Xeon)."]}